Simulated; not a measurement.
{"subject": "Diffusion of the N vacancy along the Σ3 (111)[1-10] symmetric tilt boundary of TiN (rock salt)", "series": ["Vacancies, alone or with a guest, diffusing along the Σ3 (111)[1-10] symmetric tilt boundary of TiN (rock salt), in which the moving element changes", "Diffusion of the N vacancy along grain boundaries of TiN (rock salt), in which the boundary changes"], "method": "Plane-wave PAW r²SCAN, at a cutoff of 510 eV, with no spin–orbit coupling, zero-point energy, tunnelling or entropy. The periodic cell has 180 sites and one defect, 9.0 Å from its images. Its size is fixed, as are the atoms at its second boundary, 12.3 Å away. The perfect crystal's cell has 128 sites, and meshes that are about as dense. A learned potential proposed the defect's forms and the hops between them, some of several atoms at once, within about 4.5 Å of the boundary. An optimiser of ours then relaxed on r²SCAN's forces the forms that might be lowest, and the forms and saddles of the lowest routes, aiming at 0.03 eV/Å, on 6 k-points and with a Gaussian smearing of 0.25 eV. Those runs had no spin. Hops in which atoms pass from site to site in a ring round the cell were left out. Each relaxed hop was traced from end to end, in steps that move no atom by more than about 1 Å, so a short one may have no points but its ends and its top. No frequencies were calculated. Each energy is a single point on 34 k-points, with a search for lower electronic states, extrapolated from a smearing of 0.15 eV. There the program solves a few k-points and interpolates to the rest, and the search's trials take a coarser mesh. The other methods are such single points on r²SCAN's deciding structures, on 34 k-points, scaled to their own volume of TiN: PBEsol (480 eV, lengths × 0.9931) and RPBE (480 eV, lengths × 1.01). Lengths, charges and moments are r²SCAN's. A route is a chain of hops that carries the defect on without end, at least partly along the named direction, and its migration barrier is its highest point over that defect's lowest form. Of the host's atoms only N was sent from site to site, so forms and routes with antisites weren't sought, though any that turned up count. They could raise or lower the barrier. The clean boundary has the crystal's composition, and a strongly bound defect may mean that a real one doesn't. Each migration barrier counts from the lowest state in its own cell, so where the boundary binds the mover it can have a higher one than the crystal and still carry more.", "known_errors": "In random cases without a gap, a second search, twice as hard and on another potential, changed the easiest direction's value by 0.03 eV on average (2% of the mean value), and by over 0.1 eV in 4 of 32, and the other direction's by 0.02 eV on average (1% of the mean value), and by over 0.1 eV in 3 of 32. In tests, mostly of metals' grain boundaries, a new search in a cell of about twice the area changed the easiest direction's value by 0.15 eV on average (8% of the mean value), and by over 0.1 eV in 7 of 12, and the other direction's by 0.13 eV on average (6% of the mean value), and by over 0.1 eV in 3 of 11. One ordered boundary or interface at 0 K isn't a real one, which is more disordered and has many routes.", "lab_check": "Too few measurements could be compared to pass or fail our migration barriers in conducting compounds. The mean error of r²SCAN was 1.56 eV for 3 loosely measured activation energies of guests in films of TiN (205% of their size, with all of ours too high). Such measurements disagree widely, and a film may have open gaps between its grains.", "clean_boundary": {"method": "r²SCAN", "crystal": "rock salt", "sigma": 3, "disorientation_deg": 60.0, "energy_J_m2": 0.437, "excess_volume_A": 0.09, "roomiest_hole_radius_A": 1.84, "roomiest_hole_radius_in_the_bulk_A": 1.83, "repeat_in_coincidence_cells": 1, "found_by": "A search of 1,149 trials on interatomic potentials, ranked by the learned PET-MAD, varied the grains' slide, the boundary's number of atoms and its repeat, at the crystal's composition. r²SCAN relaxed the lowest candidates, and this is the lowest of those that ended soundly, or the simplest that ties with it."}, "in_the_perfect_crystal": [{"defect": "the N vacancy", "searched": {"PET-MAD": {"starts": 5, "forms": 3, "paths": 4}, "r²SCAN": {"forms": 2, "paths": 1}}, "forms": [{"form": "A", "emptiest_N_site_before_it_was_emptied": {"neighbours_A": {"Ti": [2.12, 2.12, 2.12, 2.12, 2.12, 2.12]}, "next_atom_beyond_those_A": 2.99, "Voronoi_volume_A3": 9.5}, "nearest_atom_to_that_site_now_A": 2.19, "over_the_lowest_form_eV": {"r²SCAN": 0.0}}, {"form": "B", "emptiest_N_site_before_it_was_emptied": {"neighbours_A": {"Ti": [2.12, 2.12, 2.12, 2.12, 2.12, 2.12]}, "next_atom_beyond_those_A": 2.99, "Voronoi_volume_A3": 9.5}, "nearest_atom_to_that_site_now_A": 2.13, "over_the_lowest_form_eV": {"r²SCAN": 7.37}}], "main_hops": [{"hop": 1, "between_forms": ["A", "A"], "atoms_that_move_A": [["N", 2.97]], "N_at_the_top": {"neighbours_A": {"Ti": [1.82, 1.82, 2.07, 2.1]}, "next_atom_beyond_those_A": 2.39, "Voronoi_volume_A3": 10.5, "Bader_charge_e": -1.61}, "top_over_its_two_ends_eV": {"r²SCAN": [3.78, 3.78]}, "top_over_the_lowest_form_eV": {"r²SCAN": 3.78}}], "lowest_route_in_any_direction": {"hops_in_a_repeat": 1, "repeat_A": 3.0, "highest_hop": 1, "migration_barrier_eV": {"r²SCAN": 3.78, "PBEsol": 3.71, "RPBE": 3.33}}}], "at_the_boundary": [{"defect": "the N vacancy", "searched": {"PET-MAD": {"starts": 10, "forms": 3, "paths": 7}, "r²SCAN": {"forms": 3, "paths": 1}}, "forms": [{"form": "A", "emptiest_N_site_before_it_was_emptied": {"height_A": 1.29, "neighbours_A": {"Ti": [2.1, 2.1, 2.1, 2.16, 2.16, 2.16]}, "next_atom_beyond_those_A": 2.59, "Voronoi_volume_A3": 9.5}, "nearest_atom_to_that_site_now_A": 2.16, "over_the_lowest_form_eV": {"r²SCAN": 0.0}}, {"form": "B", "emptiest_N_site_before_it_was_emptied": {"height_A": 3.7, "neighbours_A": {"Ti": [2.12, 2.12, 2.12, 2.13, 2.13, 2.13]}, "next_atom_beyond_those_A": 2.96, "Voronoi_volume_A3": 9.6}, "nearest_atom_to_that_site_now_A": 2.2, "over_the_lowest_form_eV": {"r²SCAN": 0.11}}, {"form": "C", "emptiest_N_site_before_it_was_emptied": {"height_A": 3.7, "neighbours_A": {"Ti": [2.12, 2.12, 2.12, 2.13, 2.13, 2.13]}, "next_atom_beyond_those_A": 2.96, "Voronoi_volume_A3": 9.6}, "nearest_atom_to_that_site_now_A": 2.16, "over_the_lowest_form_eV": {"r²SCAN": 7.13}}], "main_hops": [{"hop": 1, "between_forms": ["A", "A"], "atoms_that_move_A": [["N", 2.99]], "N_at_the_top": {"height_A": 0.92, "neighbours_A": {"Ti": [1.83, 1.83]}, "next_atom_beyond_those_A": 2.09, "Voronoi_volume_A3": 10.8, "Bader_charge_e": -1.6}, "top_over_its_two_ends_eV": {"r²SCAN": [3.18, 3.18]}, "top_over_the_lowest_form_eV": {"r²SCAN": 3.18}}], "lowest_route_along_[1-10]": {"hops_in_a_repeat": 1, "repeat_A": {"[1-10]": 2.99, "[11-2]": 0.0}, "highest_hop": 1, "migration_barrier_eV": {"r²SCAN": 3.18, "PBEsol": 3.21, "RPBE": 2.81}}, "lowest_route_along_[11-2]": {"hops_in_a_repeat": 1, "repeat_A": {"[1-10]": 1.5, "[11-2]": 2.59}, "highest_hop": 1, "migration_barrier_eV": {"r²SCAN": 3.18, "PBEsol": 3.21, "RPBE": 2.81}}}], "result": {"in the perfect crystal": {"migration_barrier_eV": {"r²SCAN": 3.78, "PBEsol": 3.71, "RPBE": 3.33}}, "along [1-10]": {"migration_barrier_eV": {"r²SCAN": 3.18, "PBEsol": 3.21, "RPBE": 2.81}}, "along [11-2]": {"migration_barrier_eV": {"r²SCAN": 3.18, "PBEsol": 3.21, "RPBE": 2.81}}, "segregation_energy_eV_negative_if_bound": {"r²SCAN": -0.08, "PBEsol": -0.05, "RPBE": -0.06}, "easiest_top_over_the_lowest_state_in_the_perfect_crystal_eV": {"r²SCAN": 3.1, "PBEsol": 3.16, "RPBE": 2.75}, "easiest_direction_less_the_perfect_crystal_eV": {"r²SCAN": -0.6, "PBEsol": -0.5, "RPBE": -0.52}, "agreement": "The methods agree on the sign. In r²SCAN, PBEsol and RPBE the migration barrier is lower along the boundary. They span 0.10 eV, or 17% of the largest.", "with_the_segregation_energy_counted": {"about": "That difference plus the segregation energy is the change in the activation energy of the flux that this defect carries, while it's dilute and in equilibrium with the perfect crystal. A strongly bound one soon fills its sites, and then gains less. Another defect may carry more.", "easiest_direction_less_the_perfect_crystal_eV": {"r²SCAN": -0.68, "PBEsol": -0.55, "RPBE": -0.58}, "agreement": "The methods agree on the sign. In r²SCAN, PBEsol and RPBE that flux has a lower activation energy along the boundary. They span 0.13 eV, or 19% of the largest."}, "log10_rates": {"about": "The common logarithm of (kT/h) exp(−E/kT), per second, with that migration barrier as E. The prefactor is assumed, and entropies and correlation are left out, so it may be off by a few powers of ten. It's for a defect that is already there.", "at_100_C": {"easiest direction": {"r²SCAN": -30.1, "PBEsol": -30.5, "RPBE": -25.1, "spread": 5.4}, "perfect crystal": {"r²SCAN": -38.2, "PBEsol": -37.2, "RPBE": -32.1, "spread": 6.1}}, "at_400_C": {"easiest direction": {"r²SCAN": -10.7, "PBEsol": -10.9, "RPBE": -7.9, "spread": 3.0}, "perfect crystal": {"r²SCAN": -15.2, "PBEsol": -14.6, "RPBE": -11.8, "spread": 3.4}}}}, "structures": {"of": "the N vacancy, at the boundary, relaxed in r²SCAN", "cell_A": [[8.9778, 0.0, 0.0], [4.4889, 7.775, 0.0], [0.0, 0.0, 24.6156]], "boundary_at_z_A": 12.31, "symbols": "Ti Ti Ti Ti Ti Ti Ti Ti Ti N N N N N N N N N N N N N N N N N N Ti Ti Ti Ti Ti Ti Ti Ti Ti Ti Ti Ti Ti Ti Ti Ti Ti Ti Ti Ti Ti Ti Ti Ti Ti Ti Ti Ti Ti Ti Ti Ti Ti Ti Ti Ti Ti Ti Ti Ti Ti Ti Ti Ti Ti Ti Ti Ti Ti Ti Ti Ti Ti Ti Ti Ti Ti Ti Ti Ti Ti Ti Ti Ti Ti Ti Ti Ti Ti Ti Ti Ti Ti Ti Ti Ti Ti Ti Ti Ti Ti N N N N N N N N N N N N N N N N N N N N N N N N N N N N N N N N N N N N N N N N N N N N N N N N N N N N N N N N N N N N N N N N N N N N N N N", "lowest_form_A": [[3.74, 2.16, 0.0], [5.24, 4.75, 0.0], [6.73, 7.34, 0.0], [6.73, 2.16, 0.0], [8.23, 4.75, 0.0], [9.73, 7.34, 0.0], [9.73, 2.16, 0.0], [11.22, 4.75, 0.0], [12.72, 7.34, 0.0], [0.75, 0.43, 1.29], [0.75, 0.43, 23.32], [2.24, 3.02, 1.29], [2.24, 3.02, 23.32], [3.74, 5.62, 1.29], [3.74, 5.62, 23.32], [3.74, 0.43, 1.29], [3.74, 0.43, 23.32], [5.24, 3.02, 1.29], [5.24, 3.02, 23.32], [6.73, 5.62, 1.29], [6.73, 5.62, 23.32], [6.73, 0.43, 1.29], [6.73, 0.43, 23.32], [8.23, 3.02, 1.29], [8.23, 3.02, 23.32], [9.73, 5.62, 1.29], [9.73, 5.62, 23.32], [2.24, 1.29, 2.48], [0.74, 0.43, 4.94], [3.74, 2.16, 7.39], [2.2, 1.27, 9.79], [0.76, 0.43, 12.3], [2.26, 1.3, 14.75], [3.74, 2.16, 17.25], [0.75, 0.43, 19.66], [2.24, 1.3, 22.13], [3.74, 3.89, 2.48], [2.24, 3.02, 4.95], [5.24, 4.74, 7.37], [3.74, 3.94, 9.79], [2.2, 3.05, 12.34], [3.74, 3.87, 14.75], [5.24, 4.75, 17.25], [2.25, 3.02, 19.67], [3.74, 3.89, 22.13], [5.24, 6.48, 2.49], [3.74, 5.62, 4.94], [6.74, 7.35, 7.37], [5.25, 6.47, 9.84], [3.74, 5.6, 12.3], [5.24, 6.47, 14.79], [6.73, 7.34, 17.25], [3.74, 5.61, 19.66], [5.24, 6.48, 22.14], [5.24, 1.29, 2.48], [3.74, 0.43, 4.95], [6.72, 2.16, 7.37], [5.28, 1.27, 9.79], [3.74, 0.37, 12.35], [5.22, 1.3, 14.75], [6.74, 2.15, 17.25], [3.74, 0.43, 19.67], [5.24, 1.3, 22.13], [6.73, 3.89, 2.48], [5.24, 3.02, 4.95], [8.23, 4.75, 7.37], [6.72, 3.88, 9.84], [5.28, 3.05, 12.34], [6.74, 3.89, 14.79], [8.23, 4.75, 17.24], [5.24, 3.02, 19.67], [6.73, 3.89, 22.14], [8.23, 6.48, 2.48], [6.73, 5.62, 4.94], [9.71, 7.35, 7.37], [8.23, 6.49, 9.84], [6.73, 5.61, 12.31], [8.23, 6.47, 14.79], [9.73, 7.34, 17.25], [6.73, 5.61, 19.67], [8.23, 6.48, 22.14], [8.23, 1.29, 2.49], [6.74, 0.43, 4.94], [9.74, 2.16, 7.37], [8.23, 1.31, 9.84], [6.73, 0.43, 12.3], [8.23, 1.3, 14.79], [9.72, 2.15, 17.25], [6.73, 0.43, 19.66], [8.23, 1.3, 22.14], [9.72, 3.89, 2.48], [8.23, 3.02, 4.94], [11.22, 4.74, 7.37], [9.74, 3.88, 9.84], [8.23, 3.02, 12.31], [9.72, 3.89, 14.8], [11.22, 4.75, 17.25], [8.23, 3.02, 19.67], [9.73, 3.89, 22.14], [11.22, 6.48, 2.49], [9.73, 5.62, 4.94], [12.72, 7.34, 7.37], [11.21, 6.47, 9.84], [9.73, 5.61, 12.31], [11.22, 6.47, 14.79], [12.72, 7.34, 17.26], [9.73, 5.61, 19.67], [11.22, 6.48, 22.14], [3.74, 2.16, 3.7], [2.25, 1.3, 6.16], [0.75, 0.43, 8.61], [3.74, 2.16, 13.49], [0.75, 0.43, 16.0], [2.25, 1.3, 18.46], [3.74, 2.16, 20.91], [5.24, 4.75, 3.7], [3.74, 3.88, 6.16], [2.24, 3.02, 8.62], [5.24, 4.75, 11.02], [5.24, 4.75, 13.61], [2.25, 3.02, 16.0], [3.74, 3.88, 18.46], [5.24, 4.75, 20.91], [6.74, 7.34, 3.7], [5.24, 6.48, 6.16], [3.74, 5.62, 8.61], [6.73, 7.34, 11.02], [6.73, 7.33, 13.61], [3.74, 5.61, 16.0], [5.24, 6.48, 18.46], [6.73, 7.34, 20.91], [6.73, 2.16, 3.7], [5.23, 1.3, 6.16], [3.74, 0.43, 8.62], [6.73, 2.16, 11.02], [6.74, 2.16, 13.61], [3.74, 0.44, 16.0], [5.24, 1.3, 18.46], [6.73, 2.16, 20.91], [8.23, 4.75, 3.71], [6.74, 3.89, 6.16], [5.24, 3.02, 8.62], [8.23, 4.75, 11.01], [8.23, 4.75, 13.61], [5.23, 3.02, 16.0], [6.73, 3.88, 18.46], [8.23, 4.75, 20.91], [9.72, 7.34, 3.7], [8.23, 6.47, 6.16], [6.74, 5.61, 8.61], [9.72, 7.34, 11.02], [9.73, 7.33, 13.61], [6.73, 5.61, 16.01], [8.23, 6.48, 18.46], [9.73, 7.34, 20.91], [9.73, 2.16, 3.7], [8.23, 1.3, 6.16], [6.74, 0.43, 8.61], [9.73, 2.16, 11.02], [9.72, 2.16, 13.61], [6.73, 0.43, 16.0], [8.23, 1.3, 18.46], [9.73, 2.16, 20.91], [11.22, 4.75, 3.7], [9.72, 3.89, 6.16], [8.23, 3.02, 8.61], [11.22, 4.75, 11.02], [11.22, 4.75, 13.61], [8.23, 3.02, 16.01], [9.73, 3.88, 18.46], [11.22, 4.75, 20.91], [12.72, 7.34, 3.7], [11.22, 6.48, 6.16], [9.72, 5.61, 8.61], [12.72, 7.34, 11.01], [12.72, 7.34, 13.6], [9.73, 5.61, 16.01], [11.22, 6.48, 18.46], [12.72, 7.34, 20.91]], "top_of_the_easiest_route_A": [[3.74, 2.16, 0.0], [5.24, 4.75, 0.0], [6.73, 7.34, 0.0], [6.73, 2.16, 0.0], [8.23, 4.75, 0.0], [9.73, 7.34, 0.0], [9.73, 2.16, 0.0], [11.22, 4.75, 0.0], [12.72, 7.34, 0.0], [0.75, 0.43, 1.29], [0.75, 0.43, 23.32], [2.24, 3.02, 1.29], [2.24, 3.02, 23.32], [3.74, 5.62, 1.29], [3.74, 5.62, 23.32], [3.74, 0.43, 1.29], [3.74, 0.43, 23.32], [5.24, 3.02, 1.29], [5.24, 3.02, 23.32], [6.73, 5.62, 1.29], [6.73, 5.62, 23.32], [6.73, 0.43, 1.29], [6.73, 0.43, 23.32], [8.23, 3.02, 1.29], [8.23, 3.02, 23.32], [9.73, 5.62, 1.29], [9.73, 5.62, 23.32], [2.25, 1.3, 2.48], [0.76, 0.44, 4.94], [3.76, 2.17, 7.37], [2.24, 1.28, 9.82], [0.72, 0.41, 12.32], [2.17, 1.27, 14.82], [3.71, 2.14, 17.26], [0.72, 0.42, 19.68], [2.24, 1.29, 22.14], [3.75, 3.9, 2.48], [2.27, 3.04, 4.94], [5.26, 4.77, 7.37], [3.75, 3.97, 9.79], [2.16, 3.05, 12.36], [3.69, 3.84, 14.78], [5.21, 4.73, 17.26], [2.22, 3.01, 19.68], [3.74, 3.88, 22.14], [5.24, 6.48, 2.49], [3.76, 5.62, 4.92], [6.8, 7.38, 7.38], [5.26, 6.49, 9.85], [3.73, 5.6, 12.31], [5.19, 6.45, 14.83], [6.7, 7.32, 17.27], [3.72, 5.6, 19.67], [5.23, 6.48, 22.14], [5.25, 1.3, 2.48], [3.76, 0.44, 4.94], [6.78, 2.19, 7.32], [5.36, 1.36, 9.65], [3.62, 0.36, 12.53], [5.18, 1.26, 14.8], [6.7, 2.14, 17.26], [3.72, 0.42, 19.67], [5.23, 1.29, 22.14], [6.74, 3.89, 2.48], [5.26, 3.04, 4.93], [8.28, 4.78, 7.37], [6.79, 3.92, 9.83], [5.26, 2.95, 12.25], [6.68, 3.85, 14.78], [8.19, 4.74, 17.26], [5.21, 3.01, 19.68], [6.73, 3.88, 22.14], [8.24, 6.48, 2.48], [6.75, 5.62, 4.94], [9.74, 7.36, 7.37], [8.22, 6.48, 9.82], [6.7, 5.6, 12.32], [8.17, 6.42, 14.82], [9.7, 7.32, 17.26], [6.71, 5.6, 19.68], [8.22, 6.48, 22.14], [8.24, 1.3, 2.48], [6.76, 0.45, 4.93], [9.77, 2.19, 7.37], [8.29, 1.33, 9.83], [6.68, 0.48, 12.25], [8.18, 1.26, 14.78], [9.7, 2.13, 17.25], [6.71, 0.42, 19.68], [8.22, 1.29, 22.14], [9.73, 3.89, 2.49], [8.25, 3.03, 4.92], [11.25, 4.76, 7.38], [9.77, 3.91, 9.84], [8.24, 3.03, 12.31], [9.68, 3.86, 14.81], [11.19, 4.73, 17.26], [8.21, 3.01, 19.68], [9.72, 3.88, 22.14], [11.23, 6.48, 2.48], [9.75, 5.63, 4.94], [12.75, 7.36, 7.36], [11.3, 6.44, 9.79], [9.71, 5.52, 12.37], [11.16, 6.45, 14.78], [12.68, 7.33, 17.26], [9.7, 5.6, 19.68], [11.22, 6.48, 22.14], [3.75, 2.17, 3.7], [2.27, 1.31, 6.15], [0.8, 0.46, 8.61], [3.68, 2.15, 13.56], [0.7, 0.41, 16.04], [2.22, 1.28, 18.47], [3.73, 2.15, 20.92], [5.25, 4.76, 3.7], [3.77, 3.91, 6.15], [2.28, 3.04, 8.61], [5.25, 4.73, 11.02], [5.19, 4.72, 13.61], [2.21, 3.0, 16.02], [3.71, 3.87, 18.47], [5.22, 4.74, 20.92], [6.75, 7.35, 3.7], [5.27, 6.5, 6.15], [3.77, 5.63, 8.6], [6.76, 7.36, 11.04], [6.62, 7.28, 13.68], [3.69, 5.58, 16.03], [5.21, 6.46, 18.47], [6.72, 7.33, 20.92], [6.75, 2.17, 3.7], [5.26, 1.31, 6.15], [3.79, 0.46, 8.64], [6.89, 2.25, 10.97], [6.69, 2.13, 13.58], [3.7, 0.4, 16.03], [5.21, 1.28, 18.47], [6.72, 2.15, 20.92], [8.24, 4.76, 3.7], [6.76, 3.91, 6.15], [5.28, 3.07, 8.57], [8.25, 4.77, 11.02], [8.18, 4.72, 13.63], [5.2, 3.0, 16.01], [6.71, 3.87, 18.47], [8.22, 4.74, 20.92], [9.74, 7.35, 3.7], [8.26, 6.49, 6.15], [6.78, 5.64, 8.61], [9.36, 8.84, 11.39], [9.69, 7.29, 13.57], [6.69, 5.58, 16.04], [8.2, 6.46, 18.47], [9.71, 7.34, 20.92], [9.74, 2.17, 3.7], [8.27, 1.31, 6.15], [6.8, 0.44, 8.57], [9.75, 2.17, 11.02], [9.68, 2.12, 13.63], [6.69, 0.41, 16.01], [8.2, 1.28, 18.47], [9.71, 2.15, 20.92], [11.23, 4.76, 3.7], [9.75, 3.9, 6.15], [8.28, 3.05, 8.59], [11.23, 4.76, 11.03], [11.2, 4.74, 13.63], [8.19, 3.0, 16.02], [9.7, 3.87, 18.47], [11.21, 4.74, 20.92], [12.73, 7.35, 3.7], [11.25, 6.49, 6.15], [9.76, 5.63, 8.61], [12.71, 7.36, 11.02], [12.68, 7.31, 13.61], [9.69, 5.59, 16.02], [11.19, 6.46, 18.47], [12.7, 7.33, 20.92]]}, "run_times": ["search for forms and paths on the learned potential PET-MAD (179 atoms): 269 s on 16 vCPUs (AMD EPYC).", "r²SCAN relaxations of forms, paths and saddles in the DFT code, 6 runs (127 to 179 atoms): 789 to 5,847 s each on 8 vCPUs (AMD EPYC, Intel Xeon).", "search for forms and paths on the learned potential PET-MAD, 5 runs (127 to 179 atoms): 2 to 400 s each on 8 vCPUs (AMD EPYC, Intel Xeon).", "r²SCAN single point, with a search for lower electronic states, in the DFT code, 6 runs (128 to 180 atoms): 316 to 1,014 s each on 16 vCPUs (AMD EPYC, Intel Xeon, Intel Xeon 6975P-C).", "PBEsol stresses of the perfect crystal, for its lattice, in the DFT code (2 atoms): 5 s on 16 vCPUs (AMD EPYC).", "PBEsol single point, with a search for lower electronic states, in the DFT code, 4 runs (127 to 179 atoms): 24 to 28 s each on one H100.", "RPBE stresses of the perfect crystal, for its lattice, in the DFT code (2 atoms): 5 s on 16 vCPUs (AMD EPYC).", "RPBE single point, with a search for lower electronic states, in the DFT code, 4 runs (127 to 179 atoms): 19 to 25 s each on one H100.", "PBEsol single point, with a search for lower electronic states, in the DFT code, 2 runs (128 to 180 atoms): 151 to 348 s each on 16 vCPUs (AMD EPYC).", "RPBE single point, with a search for lower electronic states, in the DFT code, 2 runs (128 to 180 atoms): 141 to 411 s each on 16 vCPUs (AMD EPYC).", "r²SCAN single point, with a search for lower electronic states, in the DFT code, 3 runs (127 atoms): 32 to 43 s each on one H100."]}